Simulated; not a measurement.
{"film": "amorphous Ga–Zn oxide (Ga:Zn = 1:5)", "defect": "one H in an oxygen vacancy", "series": "Single H atoms in oxygen vacancies in amorphous Ga–Zn oxide (Ga:Zn = 1:5), from site to site", "method": "Plane-wave PAW DFT in our DFT code, at the one k-point (¼, ¼, ¼) and at the film's own fixed lattice. r²SCAN found the structures, with the middle of a smooth cutoff at 330 eV in the searches and then at 540 eV. HSE06, DD-PBE0 and HISS are single points at those structures, at 510 eV. DD-PBE0 has 1/ε∞ = 0.288 of exact exchange, by the film's calculated ε∞, and HISS is a double range-separated hybrid. An even number of electrons was relaxed without spin, and then tested for a lower magnetic state in r²SCAN, but in the hybrids only at saddles with a narrow gap. \"HSE06, relaxed\" is no single point, but has each structure converged again in HSE06. At each charge DFT relaxed starting structures about the site, and for a full shell that stayed there a learned potential proposed more. The lowest form at the site was taken, which needn't be the lowest in the cell. Where hops were searched, it then settled, step by step, into any lower minimum that it reaches with its electrons kept, either over less than 0.2 eV or, if that minimum is no hop away, by a way no higher than its lowest hop. Values are for the settled form unless they say otherwise. Only forms with the H on metal were searched, and a hydroxyl beside trapped electrons may lie lower. Further electrons count as the defect's if a metal within 4.2 Å of the H has a good share of them, so their trap may be a new bond beside it. Some starts at −1 moved metals or an O by 1 to 3 Å to make room for one, and how fast such a form arises is unknown. The learned potential followed up only the first round of those starts, and only where that gave a new or lower form. A hop moves an O or H by over 1.5 Å to another site, or changes what an H is bonded to. It keeps any trapped electrons at every minimum and saddle on its way, and in r²SCAN has a barrier back of at least 0.15 eV. Its barrier is r²SCAN's highest saddle over the start, with no zero-point energy or correction for images. Where it has several, those within 0.1 eV of that one were tested too, and some lower ones, as where its prefactor is large. Its rate adds the waiting time over any of them that lengthens the wait by a quarter or more in some method. An untested one may still be the slowest. A rate is along that one way, and counts no time in any minimum but the start. A hop's end may fall further. A single hop may be undone, so these aren't the activation energies of diffusion. Climbing-image nudged elastic bands (NEBs) ran towards the likeliest neighbouring minima. A saddle was sought at each hump, and any that converged was relaxed down both sides, until saddles, or NEBs with no hump, joined the two ends, or a few rounds had run. The lowest hops found are given, with each sort of end in turn. Rates are from harmonic transition-state theory with quantum modes and no thermal expansion, times Skodje and Truhlar's tunnelling factor for a parabolic barrier. A prefactor is one saddle's rate divided by exp(−barrier/kT), so it includes the zero-point energy, which the barrier leaves out. Every method's rate has r²SCAN's prefactor, in which any other mode within 15 cm⁻¹ of zero counts as 15. The modes are the whole cell's, at the lower cutoff. Structures and charges are r²SCAN's. In, Ga and Zn count as bonded to O within 2.65, 2.35 and 2.5 Å, and to H within 2.45, 2.2 and 2.25. A bond to O is broken or made if it passes that by 0.15 Å on both sides. Coordinates are in Å from the O, the vacant site, the H or the middle of two H.", "film's_making": "The film is modelled by 7 cubic, periodic and stoichiometric cells of 150 atoms, with no surface and no hydrogen of their own. A learned potential cooled each from a melt, at 30 K/ps from 1,900 to 700 K, at no pressure. Most compositions were cooled more slowly, but those like this one then tend to crystallise. 1 more of this film's cells was dropped for beginning to crystallise. r²SCAN relaxed the cells to zero pressure, though a cube keeps a shear stress of about 1 GPa, and aged them: it put a vacancy (neutral, and +2) or a proton at each O, or a hydride beside each metal atom, relaxed, undid that and relaxed again, and kept any form that was over 0.04 eV lower with no O–O or metal–metal bond. A wider search can still find lower ones. A sputtered or ALD film isn't made so, and its structure may differ.", "known_errors": "At 34 sites r²SCAN's search was repeated with twice the effort and another seed. Of their 50 lowest barriers, 37 stayed within 0.05 eV. The rest moved by a median of 24%, and three several-fold, mostly as the defect began in another form. At the full cutoff and with opposite finite differences, 12 hops' r²SCAN prefactors moved by 0.08 of a decade (root mean square; 20%), but the harmonic approximation itself wasn't tested. Converged again in cells eight times as large, in r²SCAN at the lower cutoff, 61 barriers moved by 0.10 eV (root mean square; 12% of their mean), and most where the defect rearranges the film widely. Nine more had saddles whose filled level lay over r²SCAN's conduction edge or within 0.3 eV of it, and at least four of those ionised. Even with their electrons kept at the defect, the nine fell by 25% on average (17% in HSE06 at those structures), and two by over 75%. At the same structures, 31 r²SCAN barriers differed in VASP by 0.05 eV (root mean square; 6%). Against the RPA at the same structures, 36 barriers of defects with H were on average 12% lower in r²SCAN, and 7 to 8% in HSE06 and DD-PBE0, while HISS's scattered by 12%. For 24 of bare vacancies, the root mean square difference was 5% in HSE06 and DD-PBE0, 10% in r²SCAN and 14% in HISS.", "lab_check": "We found no measured barrier or rate that is known to be this defect's, so these values are unchecked. Models of films' anneals and transistors' drift that were built on like calculations have missed their tests against measurements.", "cell": {"atoms": "Ga12 Zn60 O78", "side_Å": 12.46, "film's_density_g/cm³": 5.27}, "site": "cell 4, site 96 (Ga2Zn), an O that was chosen at random, apart from its cell's others", "charges": [{"charge": "+1", "start": {"vacant_O_site_in_the_perfect_film": {"its_metals_(and_how_many_O_each_has)": "Ga at 1.86 Å (4 O), Ga at 1.87 Å (4 O), Zn at 2.06 Å (4 O)", "Bader_charge_e": -1.33, "electron's_potential_energy_over_the_mean_at_O_eV": -0.05}, "hydrogen_is": "H on metal", "hydrogen": [{"nearest_O_Å": 2.642, "its_metals": "Ga at 1.74 Å (3 O), Ga at 1.74 Å (3 O)", "Bader_charge_e": -0.49}]}, "search": "36 relaxations at neighbouring places, 21 NEBs and 30 saddles", "hops": [{"hop": "from H on metal to a hydroxyl", "saddles_on_the_way": 3, "H_moves_Å": [2.58], "film's_change": {"furthest_move": "O by 1.43 Å", "move_over_0.5_Å": "4 O, 1 Ga and 2 Zn", "bonds_broken": "1 Ga–O and 3 Zn–O", "bonds_made": "1 Ga–O and 3 Zn–O"}, "saddle": {"its_unstable_mode_moves_most": "H", "hydrogen": [{"nearest_O_Å": 1.486, "its_metals": "Ga at 1.81 Å (3 O), Ga at 1.88 Å (3 O)", "Bader_charge_e": -0.12}], "atoms_within_3.5_Å_of_the_moving_H_xyz": "H 0.00 0.00 0.00; O -0.59 -0.17 -1.35; Ga 1.62 0.81 -0.02; Ga -0.59 0.42 1.73; O -1.43 1.79 0.82; Zn 0.80 -1.39 -1.92; O 0.95 2.29 -1.03; O 2.49 -0.39 -1.13; Zn -0.44 1.58 -2.31; Zn -2.20 -1.18 -1.65; O 1.40 -2.80 -0.64; O -1.66 -0.67 2.70; Zn -0.19 3.25 0.36; O 0.42 0.93 3.21", "imaginary_wavenumber_cm⁻¹": 1148}, "end": {"hydrogen_is": "a hydroxyl", "hydrogen": [{"nearest_O_Å": 0.993, "next_O_Å": 1.76, "between_those_O_Å": 2.74, "nearest_O's_metals": "Zn at 1.98 Å (4 O), Zn at 2.00 Å (4 O), Zn at 2.10 Å (4 O)", "Bader_charge_e": 0.62}], "trapped_electrons": {"of_the_highest_filled_level": "Ga with 3 O has 14% (and gains 0.66 e), Ga with 3 O has 11% (and gains 0.57 e)", "closest_of_those_metals": "Ga–Ga at 2.56 Å, against 3.00 in the perfect film"}}, "end_over_the_start_eV": {"r²SCAN": -0.26, "HSE06": -0.26, "DD-PBE0": -0.18, "HISS": 0.1, "HSE06, relaxed": -0.26}, "barrier_eV": {"r²SCAN": 0.94, "HSE06": 1.06, "DD-PBE0": 1.17, "HISS": 1.52, "HSE06, relaxed": 1.06}, "barrier's_range_across_methods": {"eV": 0.58, "percent_of_their_mean": 51}, "zero-point_change_eV": -0.14, "other_saddles_that_slow_it": [{"over_r²SCAN's_highest_eV": {"r²SCAN": -0.04, "HSE06": -0.07, "DD-PBE0": -0.1, "HISS": -0.21}, "imaginary_wavenumber_cm⁻¹": 156, "zero-point_change_eV": -0.07, "prefactor_THz": {"100 °C": 14.0, "250 °C": 10.0, "400 °C": 9.2}}], "rates": {"100 °C": {"prefactor_THz": 150.0, "log10_of_the_rate_per_second": {"r²SCAN": 0.8, "HSE06": -0.5, "DD-PBE0": -1.8, "HISS": -6.4, "HSE06, relaxed": -0.5}, "range_in_decades": 7.2, "H's_rate_over_D's": 1.4}, "250 °C": {"prefactor_THz": 43.0, "log10_of_the_rate_per_second": {"r²SCAN": 4.1, "HSE06": 3.2, "DD-PBE0": 2.2, "HISS": -1.1, "HSE06, relaxed": 3.1}, "range_in_decades": 5.2, "H's_rate_over_D's": 1.3}, "400 °C": {"prefactor_THz": 26.0, "log10_of_the_rate_per_second": {"r²SCAN": 6.0, "HSE06": 5.2, "DD-PBE0": 4.5, "HISS": 2.0, "HSE06, relaxed": 5.2}, "range_in_decades": 4.0, "H's_rate_over_D's": 1.3}}, "notes": ["Its rates, and H's over D's (in r²SCAN), count the other saddle given too, while the barrier and the prefactor beside them are those of r²SCAN's highest alone. A height over it is from single points at both saddles, as the search left them, with spin tested only at a narrow gap. Relaxed HSE06 takes HSE06's."]}, {"hop": "from H on metal to a hydroxyl", "saddles_on_the_way": 1, "H_moves_Å": [3.89], "film's_change": {"furthest_move": "Zn by 1.13 Å", "move_over_0.5_Å": "2 Zn", "bonds_broken": "2 Zn–O", "bonds_made": "3 Zn–O"}, "saddle": {"its_unstable_mode_moves_most": "H", "hydrogen": [{"nearest_O_Å": 1.457, "its_metals": "Ga at 1.84 Å (3 O), Ga at 1.96 Å (3 O)", "Bader_charge_e": -0.1}], "atoms_within_3.5_Å_of_the_moving_H_xyz": "H 0.00 0.00 0.00; O 0.17 1.42 0.29; Ga 1.00 -0.48 -1.47; Ga -1.44 -1.25 -0.42; Zn -1.00 1.63 -1.38; O 2.48 0.07 -0.45; Zn -0.37 1.42 2.11; O -2.35 0.24 -1.03; O 0.21 0.73 -2.68; Zn 2.05 2.03 -0.15; O -2.30 -1.87 1.10; Zn 2.84 -0.83 1.38; O -1.43 -2.33 -1.91", "imaginary_wavenumber_cm⁻¹": 1238}, "end": {"hydrogen_is": "a hydroxyl", "hydrogen": [{"nearest_O_Å": 0.965, "next_O_Å": 2.69, "between_those_O_Å": 3.51, "nearest_O's_metals": "Zn at 1.90 Å (4 O), Zn at 2.06 Å (4 O)", "Bader_charge_e": 0.55}], "trapped_electrons": {"of_the_highest_filled_level": "Ga with 3 O has 16% (and gains 0.59 e), Ga with 3 O has 16% (and gains 0.59 e)", "closest_of_those_metals": "Ga–Ga at 2.51 Å, against 3.00 in the perfect film"}}, "end_over_the_start_eV": {"r²SCAN": -0.02, "HSE06": -0.07, "DD-PBE0": -0.06, "HISS": 0.05, "HSE06, relaxed": -0.07}, "barrier_eV": {"r²SCAN": 1.19, "HSE06": 1.21, "DD-PBE0": 1.27, "HISS": 1.48, "HSE06, relaxed": 1.22}, "barrier's_range_across_methods": {"eV": 0.3, "percent_of_their_mean": 23}, "zero-point_change_eV": -0.07, "rates": {"100 °C": {"prefactor_THz": 24.0, "log10_of_the_rate_per_second": {"r²SCAN": -2.7, "HSE06": -3.0, "DD-PBE0": -3.7, "HISS": -6.6, "HSE06, relaxed": -3.0}, "range_in_decades": 4.0, "H's_rate_over_D's": 3.5}, "250 °C": {"prefactor_THz": 8.1, "log10_of_the_rate_per_second": {"r²SCAN": 1.5, "HSE06": 1.2, "DD-PBE0": 0.7, "HISS": -1.4, "HSE06, relaxed": 1.2}, "range_in_decades": 2.8, "H's_rate_over_D's": 2.1}, "400 °C": {"prefactor_THz": 5.4, "log10_of_the_rate_per_second": {"r²SCAN": 3.8, "HSE06": 3.7, "DD-PBE0": 3.2, "HISS": 1.6, "HSE06, relaxed": 3.6}, "range_in_decades": 2.2, "H's_rate_over_D's": 1.8}}}, {"hop": "H moves among the metals", "saddles_on_the_way": 1, "H_moves_Å": [4.52], "film's_change": {"furthest_move": "Ga by 0.54 Å", "move_over_0.5_Å": "1 Ga"}, "saddle": {"its_unstable_mode_moves_most": "H", "hydrogen": [{"nearest_O_Å": 2.317, "its_metals": "Zn at 1.57 Å (3 O), Ga at 2.18 Å (4 O)", "Bader_charge_e": -0.42}], "atoms_within_3.5_Å_of_the_moving_H_xyz": "H 0.00 0.00 0.00; Zn -0.98 0.16 1.23; Ga 1.00 0.21 -1.92; O 2.25 -0.02 -0.56; Zn 1.86 -0.33 1.37; O -0.61 -0.62 -2.30; Ga -1.53 -1.68 -1.10; O -2.35 -0.96 0.36; O 0.97 1.28 2.00; O 0.38 1.88 -2.55; O -0.60 -3.22 -0.58; O -1.49 0.71 2.94", "imaginary_wavenumber_cm⁻¹": 320}, "end": {"hydrogen_is": "H on metal", "hydrogen": [{"nearest_O_Å": 2.579, "its_metals": "Zn at 1.65 Å (3 O), Zn at 1.71 Å (4 O)", "Bader_charge_e": -0.41}]}, "end_over_the_start_eV": {"r²SCAN": 1.62, "HSE06": 1.72, "DD-PBE0": 1.74, "HISS": 1.83, "HSE06, relaxed": 1.72}, "barrier_eV": {"r²SCAN": 2.24, "HSE06": 2.34, "DD-PBE0": 2.37, "HISS": 2.47, "HSE06, relaxed": 2.33}, "barrier's_range_across_methods": {"eV": 0.23, "percent_of_their_mean": 10}, "zero-point_change_eV": -0.04, "rates": {"100 °C": {"prefactor_THz": 300.0, "log10_of_the_rate_per_second": {"r²SCAN": -15.8, "HSE06": -17.1, "DD-PBE0": -17.5, "HISS": -18.9, "HSE06, relaxed": -17.0}, "range_in_decades": 3.1, "H's_rate_over_D's": 1.4}, "250 °C": {"prefactor_THz": 280.0, "log10_of_the_rate_per_second": {"r²SCAN": -7.1, "HSE06": -8.1, "DD-PBE0": -8.4, "HISS": -9.3, "HSE06, relaxed": -8.0}, "range_in_decades": 2.2, "H's_rate_over_D's": 1.4}, "400 °C": {"prefactor_THz": 280.0, "log10_of_the_rate_per_second": {"r²SCAN": -2.3, "HSE06": -3.1, "DD-PBE0": -3.3, "HISS": -4.0, "HSE06, relaxed": -3.0}, "range_in_decades": 1.7, "H's_rate_over_D's": 1.3}}}]}], "note_on_the_runs": "A run of rough relaxations has up to four, with the time of all and the steps of the longest.", "run_times": ["rough r²SCAN relaxations of a search, in our DFT code, 9 runs (150 atoms): 330 to 1,304 s each on 4 vCPUs (AMD EPYC, Intel Xeon).", "rough r²SCAN bands, with their saddles and descents, in our DFT code, 15 runs (150 atoms): 466 to 2,072 s each on 8 vCPUs (AMD EPYC, Intel Xeon).", "rough r²SCAN bands, with their saddles and descents, in our DFT code, 6 runs (150 atoms): 873 to 3,503 s each on 4 vCPUs (AMD EPYC, Intel Xeon).", "r²SCAN saddle search and single point, in our DFT code, 3 runs (150 atoms): 190 to 519 s each on 8 vCPUs (AMD EPYC, Intel Xeon).", "single points in HSE06, DD-PBE0, HISS, with the search for lower states, in our DFT code, 6 runs (150 atoms): 37 to 59 s each on one H100.", "HSE06 saddle search and single point, in our DFT code, 3 runs (150 atoms): 25 to 33 s each on one H100.", "r²SCAN relaxation and single point, in our DFT code, 3 runs (150 atoms): 157 to 318 s each on 8 vCPUs (AMD EPYC, Intel Xeon).", "HSE06 relaxation and single point, in our DFT code, 3 runs (150 atoms): 21 to 35 s each on one H100.", "the whole cell's rough r²SCAN force constants, by finite differences, in our DFT code, 6 runs (150 atoms): 139 to 181 s each on one H100.", "single points in r²SCAN, HSE06, DD-PBE0, HISS, with the search for lower states, in our DFT code, 3 runs (150 atoms): 40 to 63 s each on one H100."]}